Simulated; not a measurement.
{"material": "R-3m Bi(01-12) on Fm-3m PbS(100)", "family": "metals on semiconductors and insulators", "design": {"substrate": "PbS", "film": "Bi", "fit": 1}, "method": "One abrupt interface between two stoichiometric slabs in vacuum, at 0 K, with the film strained to the substrate. Indices are on the axes of each space group's standard setting. Each crystal was relaxed beforehand in r²SCAN+rVV10 in VASP. The learned potential PET-MAD ranked its faces and endings, and with D3 chose the arrangement, and but for magnetic metals and some other magnets set the film's thinning and inner displacements and each slab's far face, which DFT holds as they are. r²SCAN+rVV10 in our DFT code (PAW, 480 eV, dipole correction) relaxed up to 6 Å on each side of the interface, and the same atoms of each slab alone, for up to three pairs of endings. The values are those of the pair with the highest work of separation less the cost of its two cuts, which is the potential's less what the bare slabs gain in DFT. Band edges are those of the unstrained bulk crystals in HSE06, plus any spin–orbit shift, lined up by the atoms' potentials in each slab's middle, and followed to the interface along any field there. The spin–orbit shifts of PbS are HSE06's own, on that build. They're how far the whole zone's edges move, against the mean potential, when the coupling is turned on.", "check_against_measurements": {"summary": "The barriers were compared with published measurements on 249 pairs, whatever face was measured and with a pair's two barriers related by its measured gap, and were 0.45 eV off for electrons and 0.53 for holes (root mean square), with the largest misses on wide gaps. Their differences between two substrates under one metal beat predicting none, though for electrons only narrowly without the gaps of over 5 eV, but those between two metals on one substrate didn't: they were 0.44 eV off against 0.38, though 70% of those measured at 0.2 eV or more had the right sign. The works were compared with those of 62 pairs, mostly from liquid drops on ceramics or glass and then raised by 28% (the median by which the solid metals' calculated surface energies exceed their liquids' measured surface tensions), and were 0.76 J/m² too high on average, most of all on nitrides, SiC and diamond, and their differences were worse than predicting none (1.04 against 0.54 J/m²). The dipole is unchecked. Where two metals' barriers were calculated to differ by 0.65 eV or more, the measured difference was typically a third of that, so a ranking of metals is the calculation's, and may not hold in real contacts. The 25 electron barriers that were calculated at 0.6 eV or less, with 1.5 eV or more for holes, were 0.5 eV too low on average. About a fifth of the library was added after this comparison: most of its magnets, ordered alloys and semimetals, every crystal of over 24 atoms, and those with Pr, Nd or a noble gas. Eleven electron barriers with those metals, seven of them Cr's, were then 0.77 eV off, or 0.43 without Cr on BN, which was 2.2 eV too low. Three more were stopped unfinished.", "properties": {"electron barrier": {"bar": "missed, with an error in a change of substrate of 0.63 eV, against a bar of 0.40 and 1.31 for predicting no change", "least_change_taken_as_resolved": "0.65 eV"}, "hole barrier": {"bar": "missed, with an error in a change of substrate of 0.80 eV, against a bar of 0.40 and 1.71 for predicting no change", "least_change_taken_as_resolved": "0.8 eV"}}, "failed": {"a barrier's change between two metals on one substrate": "an error of 0.44 eV, against a bar of 0.40 and 0.38 for predicting no change", "work of separation": "an error in a change of 1.04 J/m², against a bar of 0.45 and 0.54 for predicting no change"}}, "known_limit": "Against measurements of liquid metals on crystals with a gap, this method's works of separation did worse than predicting no change. They are those of ideal, clean faces, and can be many times the measured ones, above all on diamond, SiC and nitrides. Our DFT code often warns that a k-mesh, which is shifted off Γ, lacks the crystal's symmetry. For 107 bulk crystals with that warning, the HSE06 gaps were within 0.1 eV of VASP's. Its effect on the slabs is untested.", "warnings": ["So thin a slab of Bi(01-12) tends to pair its four planes into two bilayers, and then lacks the bulk's interior.", "Nothing tests how far the two crystals would react in time, or whether this interface could be grown. Other faces, endings or oxygen contents can give very different values."], "caution": "Some of these results are doubtful; see the notes after them.", "substrate": {"formula": "PbS", "space_group": "Fm-3m", "lattice_lengths_A": [5.944, 5.944, 5.944], "face": "(100)", "cells_in_the_ending": 1, "outer_planes_before_relaxing": "PbS, PbS at 3.0 Å", "on_the_relaxed_bare_face": "each element's outermost atom lies at a depth of 0.0 Å for Pb and 0.0 Å for S", "hse06_gap_eV": 0.3, "r2scan_rvv10_gap_without_spin_orbit_coupling_eV": 0.59, "spin_orbit_coupling_included": true, "bare_ionisation_energy_eV": 4.4, "bare_electron_affinity_eV": 4.1}, "film": {"formula": "Bi", "space_group": "R-3m", "lattice_lengths_A": [4.524, 4.524, 12.052], "face": "(01-12)", "cells_in_the_ending": 1, "outer_planes_before_relaxing": "Bi₂, Bi₂ at 3.4 Å", "note": "The lattice lengths are the unstrained crystal's, and the bare levels the strained film's.", "bare_work_function_eV": 4.15}, "fit": "4 cells of Bi(01-12) on 5 of PbS(100), with [01-1-1] along [01-3], in 88.3 Å² and 112 atoms; the film is strained by +3.9% and −1.9% in the plane and +0.1% along its normal", "values": {"electron_barrier_eV": -0.05, "hole_barrier_eV": 0.35, "work_of_separation_J_per_m2": 0.48, "shortest_distance_across_A": 3.41, "interface_dipole_eV": 0.1}, "standard_errors": {}, "definitions": {"electron_barrier_eV": "The substrate's conduction edge less the Fermi level.", "hole_barrier_eV": "The Fermi level less the substrate's valence edge.", "work_of_separation_J_per_m2": "The energy to part the interface into two relaxed slabs, with the film still strained.", "shortest_distance_across_A": "The shortest distance between an atom of the substrate and one of the film.", "interface_dipole_eV": "How far joining raises the film's levels against the substrate's, from where a common vacuum level puts them."}, "search": ["the learned potential PET-MAD, with D3's dispersion, relaxed 32 placings, and has a work of separation of 0.43 J/m² for this one", "PbS ends, before relaxing and in one cell of its face, in PbS, PbS at 3.0 Å", "Bi ends, before relaxing and in one cell of its face, in Bi₂, Bi₂ at 3.4 Å"], "other_endings": [], "bonding": "shortest distance across 3.41 Å (Bi–S, the film's atom first); contacts within 1.17 times their covalent radii and 0.7 Å of both atoms' shortest: Bi–Pb 1.1 per nm² at 3.42 Å", "structure": {"cell_A": [[4.203, 8.407, 0.0], [-8.407, 4.203, 0.0], [0.0, 0.0, 48.0]], "symbols": "Pb S Pb S Pb S Pb S Pb S Pb S Pb S Pb S Pb S Pb S Pb S Pb S Pb S Pb S Pb S Pb S Pb S Pb S Pb S Pb S Pb S Pb S Pb S Pb S Pb S Pb S Pb S Pb S Pb S Pb S Pb S Pb S Pb S Pb S Pb S Pb S Pb S Pb S Pb S Pb S Bi Bi Bi Bi Bi Bi Bi Bi Bi Bi Bi Bi Bi Bi Bi Bi Bi Bi Bi Bi Bi Bi Bi Bi Bi Bi Bi Bi Bi Bi Bi Bi", "substrate_atoms": 80, "positions_from_the_learned_potential_A": [[-2.1, 6.31, 7.14], [-4.2, 4.21, 7.18], [-4.2, 4.2, 9.96], [-2.1, 6.3, 9.92], [-2.1, 6.3, 13.07], [-4.2, 4.2, 13.07], [-4.2, 4.2, 16.04], [-2.1, 6.3, 16.04], [-2.1, 6.3, 19.01], [-4.2, 4.2, 19.01], [-4.2, 4.2, 21.98], [-2.1, 6.3, 21.98], [-2.1, 6.3, 25.08], [-4.2, 4.2, 25.12], [-4.2, 4.2, 27.94], [-2.11, 6.31, 27.87], [-2.1, 10.51, 7.14], [-4.2, 8.41, 7.18], [-4.2, 8.4, 9.96], [-2.1, 10.51, 9.92], [-2.1, 10.51, 13.07], [-4.2, 8.41, 13.07], [-4.2, 8.41, 16.04], [-2.1, 10.51, 16.04], [-2.1, 10.51, 19.01], [-4.2, 8.41, 19.01], [-4.2, 8.41, 21.98], [-2.1, 10.51, 21.98], [-2.1, 10.5, 25.08], [-4.21, 8.41, 25.08], [-4.21, 8.39, 27.89], [-2.11, 10.52, 27.85], [-6.3, 6.31, 7.14], [-8.4, 4.21, 7.18], [-4.2, 12.61, 9.96], [-6.3, 6.3, 9.92], [-6.3, 6.3, 13.07], [0.0, 0.0, 13.07], [0.0, 0.0, 16.04], [-6.3, 6.3, 16.04], [-6.3, 6.3, 19.01], [0.0, 0.0, 19.01], [0.0, 0.0, 21.98], [-6.3, 6.3, 21.98], [-6.31, 6.3, 25.07], [4.19, 8.4, 25.07], [-4.18, 12.57, 27.89], [-6.32, 6.31, 27.85], [2.11, 6.31, 7.14], [0.01, 4.21, 7.18], [0.0, 4.2, 9.96], [2.11, 6.3, 9.92], [2.1, 6.3, 13.07], [0.0, 4.2, 13.07], [0.0, 4.2, 16.04], [2.1, 6.3, 16.04], [2.1, 6.3, 19.01], [0.0, 4.2, 19.01], [0.0, 4.2, 21.98], [2.1, 6.3, 21.98], [2.09, 6.31, 25.07], [0.0, 4.2, 25.11], [0.01, 4.19, 27.96], [2.1, 6.3, 27.85], [-2.1, 2.1, 7.14], [0.01, 8.41, 7.18], [0.0, 8.4, 9.96], [-2.1, 2.1, 9.92], [-2.1, 2.1, 13.07], [0.0, 8.41, 13.07], [0.0, 8.41, 16.04], [-2.1, 2.1, 16.04], [-2.1, 2.1, 19.01], [0.0, 8.41, 19.01], [0.0, 8.41, 21.98], [-2.1, 2.1, 21.98], [-2.11, 2.1, 25.08], [-0.0, 8.4, 25.1], [0.02, 8.41, 27.94], [-2.11, 2.11, 27.86], [0.76, 7.67, 40.86], [1.65, 4.19, 40.83], [1.79, 4.45, 37.79], [0.58, 7.3, 37.8], [-3.65, 9.4, 34.33], [1.45, 3.84, 34.3], [1.62, 4.14, 31.28], [0.43, 6.97, 31.28], [-1.34, 3.47, 40.86], [3.75, 8.39, 40.83], [-0.31, 0.25, 37.79], [-1.52, 3.09, 37.8], [-5.74, 5.2, 34.31], [3.56, 8.05, 34.34], [3.7, 8.36, 31.29], [-1.73, 2.79, 31.26], [-3.44, 9.78, 40.86], [-2.55, 6.29, 40.83], [-2.42, 6.55, 37.79], [-3.62, 9.4, 37.8], [0.56, 7.31, 34.31], [-2.75, 5.96, 34.3], [-2.58, 6.26, 31.26], [-3.8, 9.12, 31.27], [-5.54, 5.57, 40.86], [-0.45, 10.49, 40.83], [-4.52, 2.35, 37.79], [-5.72, 5.2, 37.8], [-1.55, 3.11, 34.29], [-0.65, 10.15, 34.3], [-0.53, 10.46, 31.27], [-5.91, 4.91, 31.28]], "relaxed_positions_A": [[-2.1, 6.31, 7.14], [-4.2, 4.21, 7.18], [-4.2, 4.2, 9.96], [-2.1, 6.3, 9.92], [-2.1, 6.3, 13.07], [-4.2, 4.2, 13.07], [-4.2, 4.2, 16.04], [-2.1, 6.3, 16.04], [-2.1, 6.3, 19.01], [-4.2, 4.2, 19.01], [-4.2, 4.2, 21.98], [-2.1, 6.3, 21.98], [-2.1, 6.31, 25.04], [-4.21, 4.2, 25.1], [-4.19, 4.2, 27.91], [-2.11, 6.31, 27.84], [-2.1, 10.51, 7.14], [-4.2, 8.41, 7.18], [-4.2, 8.4, 9.96], [-2.1, 10.51, 9.92], [-2.1, 10.51, 13.07], [-4.2, 8.41, 13.07], [-4.2, 8.41, 16.04], [-2.1, 10.51, 16.04], [-2.1, 10.51, 19.01], [-4.2, 8.41, 19.01], [-4.2, 8.41, 21.98], [-2.1, 10.51, 21.98], [-2.1, 10.51, 25.05], [-4.2, 8.41, 25.05], [-4.22, 8.41, 27.89], [-2.12, 10.51, 27.86], [-6.3, 6.31, 7.14], [-8.4, 4.21, 7.18], [-4.2, 12.61, 9.96], [-6.3, 6.3, 9.92], [-6.3, 6.3, 13.07], [0.0, 0.0, 13.07], [0.0, 0.0, 16.04], [-6.3, 6.3, 16.04], [-6.3, 6.3, 19.01], [0.0, 0.0, 19.01], [0.0, 0.0, 21.98], [-6.3, 6.3, 21.98], [-6.31, 6.3, 25.05], [4.2, 8.41, 25.03], [-4.19, 12.58, 27.88], [-6.31, 6.31, 27.86], [2.11, 6.31, 7.14], [0.01, 4.21, 7.18], [0.0, 4.2, 9.96], [2.11, 6.3, 9.92], [2.1, 6.3, 13.07], [0.0, 4.2, 13.07], [0.0, 4.2, 16.04], [2.1, 6.3, 16.04], [2.1, 6.3, 19.01], [0.0, 4.2, 19.01], [0.0, 4.2, 21.98], [2.1, 6.3, 21.98], [2.1, 6.3, 25.04], [0.0, 4.21, 25.09], [0.01, 4.19, 27.91], [2.11, 6.32, 27.86], [-2.1, 2.1, 7.14], [0.01, 8.41, 7.18], [0.0, 8.4, 9.96], [-2.1, 2.1, 9.92], [-2.1, 2.1, 13.07], [0.0, 8.41, 13.07], [0.0, 8.41, 16.04], [-2.1, 2.1, 16.04], [-2.1, 2.1, 19.01], [0.0, 8.41, 19.01], [0.0, 8.41, 21.98], [-2.1, 2.1, 21.98], [-2.1, 2.1, 25.03], [-0.0, 8.41, 25.09], [0.01, 8.41, 27.92], [-2.11, 2.1, 27.84], [0.62, 7.44, 40.75], [1.51, 3.95, 40.73], [1.64, 4.22, 37.69], [0.44, 7.06, 37.7], [-3.63, 9.42, 34.34], [1.46, 3.86, 34.26], [1.65, 4.15, 31.21], [0.43, 6.97, 31.25], [-1.48, 3.24, 40.75], [3.61, 8.16, 40.73], [-0.46, 0.02, 37.69], [-1.66, 2.86, 37.7], [-5.74, 5.22, 34.29], [3.56, 8.06, 34.33], [3.71, 8.37, 31.27], [-1.71, 2.79, 31.23], [-3.58, 9.54, 40.75], [-2.7, 6.06, 40.73], [-2.56, 6.32, 37.69], [-3.77, 9.17, 37.7], [0.56, 7.32, 34.29], [-2.74, 5.97, 34.28], [-2.58, 6.28, 31.22], [-3.78, 9.12, 31.26], [-5.69, 5.34, 40.75], [-0.6, 10.26, 40.73], [-4.66, 2.12, 37.69], [-5.87, 4.96, 37.7], [-1.54, 3.12, 34.28], [-0.64, 10.17, 34.26], [-0.51, 10.49, 31.21], [-5.92, 4.92, 31.24]], "largest_force_eV_per_A": 0.024}, "notes_on_the_results": {"warnings": ["Spin–orbit coupling may close or invert PbS's gap, so its edges may be out by a few tenths of an eV.", "A negative barrier's size isn't reliable, since the edges were corrected after the charge had settled, and the k-mesh misses the band's extremum. It means that there is little or no barrier, and that the other is about the gap.", "Bi has few states at its Fermi level, which its faces, strain or doping can therefore move, and it's calculated without spin–orbit coupling.", "The comparison with measurements had no search of the whole zone, and took every spin–orbit shift from r²SCAN, so it doesn't test how the edges of PbS are found here."]}, "run_times": ["structure search with the learned potential PET-MAD and D3 (112 atoms): 101 s on 16 vCPUs (Intel Xeon).", "r²SCAN+rVV10 potentials and edges of a bulk crystal in our DFT code (2 atoms): 5 s on 16 vCPUs (AMD EPYC).", "HSE06 band edges of a bulk crystal in our DFT code (2 atoms): 8 s on 16 vCPUs (AMD EPYC).", "r²SCAN+rVV10 relaxation of a slab in our DFT code, 3 runs (32 to 112 atoms): 32 to 444 s each on 16 vCPUs (AMD EPYC, Intel Xeon).", "r²SCAN+rVV10 single point of a slab in our DFT code, 2 runs (80 to 112 atoms): 85 to 370 s each on 60 vCPUs (AMD EPYC, Intel Xeon).", "r²SCAN+rVV10 single point of a slab in our DFT code (32 atoms): 185 s on 16 vCPUs (Intel Xeon).", "HSE06 band edges of PbS, at listed points and over the zone, in our DFT code (2 atoms): 9 s on 16 vCPUs (AMD EPYC).", "HSE06 band edges of PbS over the zone, without and with spin–orbit coupling, each started from r²SCAN, in our DFT code (2 atoms): 54 s on 16 vCPUs (Intel Xeon)."]}